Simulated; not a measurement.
{"formula": "Ni3Au5", "space_group": "Cmmm", "property": "Bader charges", "method": {"name": "r²SCAN, with Bader's analysis of the density", "program": "our DFT code", "known_error": "In our tests on over 100 crystals, our DFT code's and VASP's mean charges of an element differed by 0.01 e in the median, and by about 0.3 e at most, in perchlorates, where our DFT code's match a calculation with all the electrons."}, "notes": ["Sites are numbered by element in the order of the structure's list, and are given only where an element's atoms differ by 0.05 e or more.", "A Bader charge is not an oxidation state: in a salt it's usually smaller, and in an alloy it also counts how the atoms share the space.", "Our own script averages the atoms' charges, and gives any maximum of the density on a bond between two like atoms of a non-metal or metalloid to those atoms.", "Electrons between the atoms, as in an electride, count as an atom's unless the density has a maximum there.", "The values leave out spin–orbit coupling.", "The remaining notes are on the crystal's structure and ground state.", "r²SCAN can give a metal moments that are too large, or that the real one lacks, and can choose the wrong order."], "caution": "The crystal's structure or ground state is in some doubt; see the notes after the results.", "values": {"mean_charges_e": {"Ni": 0.38, "Au": -0.23}, "charges_of_unlike_sites_e": {"Au1": -0.13, "Au2": -0.24, "Au3": -0.26}, "mean_basin_volumes_Å3": {"Ni": 11.1, "Au": 17.4}}, "structure": {"cell": {"a": 7.452, "b": 8.089, "c": 3.984}, "sites": [["Ni", "2a", 0, 0, 0], ["Ni", "4j", 0, 0.2536, 0.5], ["Au", "2b", 0.5, 0, 0], ["Au", "4e", 0.25, 0.25, 0], ["Au", "4h", 0.2266, 0, 0.5]], "relaxed_in": "r²SCAN", "starting_structure": "a guess, made by putting other elements into a known structure and scaling its cell"}, "ground_state": {"method": "r²SCAN", "program": "our DFT code", "energy_above_hull_meV_per_atom": 129, "magnetic_order": "antiferromagnetic"}, "notes_on_the_results": {"notes": ["The remaining notes are on the crystal's structure and ground state.", "In its magnetic order, a distortion strains the crystal by up to 1.0% and shifts atoms by up to 0.01 Å, which is averaged out in the structure that is given."]}, "run_times": {"this_property": ["Our DFT code, r²SCAN single point with Bader charges (16 atoms, 400 k-points, spin-polarised): 89 s on 16 vCPUs (AMD EPYC)."]}}